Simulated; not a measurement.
{"formula": "Sr3PdIrO6", "space_group": "C2/c", "property": "orbital make-up of the electronic states", "method": {"name": "r²SCAN, with Löwdin's projections of the states", "program": "our DFT code", "known_error": "In our tests on 61 crystals, our DFT code and VASP agreed within 0.05 eV on a centre and 1 point on a share nine times in ten, but another choice of orbitals often changes a share by 10 to 60% of itself, and typically moves a centre by 0.1 eV, or by 0.3 for an early metal's d and 0.7 for a metal's p."}, "notes": ["Our DFT code projects the states on free atoms' orbitals, made orthogonal by Löwdin's method, and our own script averages over energy, so counts and shares are approximate.", "A shell's centre is the mean energy of the middle 80% of its filled states, over all its element's atoms, and its marks are the means around their 10% and 90% points. Its count includes its share of the bonds, so a formally empty shell has one too.", "What a shell has below the lowest energy that is counted, as in the 2s bands of N, O and F, is left out, so its count can be short.", "Energies are from the valence-band top, and states are counted down to −12 eV. A shell may have gaps between its marks, so its centre is a mean and needn't be a level. Weight in a distant band can pull a mark far out, and the centre too.", "The shares of the highest filled and the lowest empty state are means over any states that are degenerate with them. Those within 0.3 eV can differ, since a flatter band nearby can outweigh that state.", "The rest of the states lies in shells that aren't named, such as most elements' outer s, or in no orbital, as between the atoms. Most metals' empty p shells aren't projected on, so their neighbours' counts and shares take in part of that weight.", "The empty d shell of Sr is projected on for the shares, and not for the counts.", "The d shell of Sr is wide enough to take in part of the neighbours' states, so its weight in the filled states can be too high.", "These states are calculated without spin–orbit coupling, which would split Ir 5d, and could mix or swap the make-up of the band edges.", "The remaining notes are on the crystal's structure and ground state.", "The ground state's two gaps alone don't show whether spin–orbit coupling has inverted the bands.", "The magnetic orders were compared without spin–orbit coupling, which is strong on Ir, and can change which is lowest.", "r²SCAN can choose the wrong magnetic order, or give one to a crystal that really has none."], "caution": "The crystal's structure or ground state is in some doubt; see the notes after the results.", "structure": {"cell": {"a": 9.442, "b": 9.793, "c": 6.757, "beta": 90.35}, "sites": [["Sr", "4e", 0, 0.5978, 0.25], ["Sr", "8f", 0.1843, 0.0763, 0.6249], ["Pd", "4e", 0, 0.1804, 0.25], ["Ir", "4c", 0.25, 0.25, 0], ["O", "8f", 0.0564, 0.1652, 0.9584], ["O", "8f", 0.153, 0.4269, 0.0658], ["O", "8f", 0.2163, 0.1801, 0.2812]], "relaxed_in": "r²SCAN", "starting_structure": "a guess, made by putting other elements into another crystal's structure, and relaxing or resizing it with learned potentials"}, "values": {"filled_shells": {"Pd 4d": {"electrons_per_atom": 8.6, "centre_eV": -2.94, "lower_mark_eV": -6.0, "upper_mark_eV": -1.4}, "Ir 5d": {"electrons_per_atom": 6.7, "centre_eV": -3.63, "lower_mark_eV": -6.5, "upper_mark_eV": -0.3}, "O 2p": {"electrons_per_atom": 5.1, "centre_eV": -3.86, "lower_mark_eV": -6.2, "upper_mark_eV": -1.4}}, "shares_within_0.3_eV_of_the_valence_band_top_percent": {"Ir 5d": 49, "O 2p": 40, "Pd 4d": 6, "Sr 4d": 3, "the rest": 2}, "shares_within_0.3_eV_of_the_conduction_band_bottom_percent": {"Ir 5d": 57, "O 2p": 33, "Sr 4d": 5, "Pd 4d": 2, "the rest": 3}, "shares_of_the_highest_filled_state_percent": {"Ir 5d": 50, "O 2p": 43, "Pd 4d": 3, "Sr 4d": 2, "the rest": 2}, "shares_of_the_lowest_empty_state_percent": {"Ir 5d": 59, "O 2p": 30, "Sr 4d": 6, "Pd 4d": 2, "the rest": 4}}, "ground_state": {"method": "r²SCAN", "program": "our DFT code", "energy_above_hull_meV_per_atom": 7, "magnetic_order": "antiferromagnetic"}, "notes_on_the_results": {"notes": ["The remaining notes are on the crystal's structure and ground state.", "Without a U, the gap in r²SCAN of a compound with moments on an open d shell can be several times too narrow."]}, "run_times": {"this_property": ["Our DFT code, r²SCAN single point with density of states, 2 runs (22 atoms, 5×5×5 k-mesh, 8×8×8 k-mesh for the density of states, spin-polarised): 2.5 to 3.0 min each on 16 vCPUs (AMD EPYC).", "Of these, the runs added for the analysis of the shells (methods run: r²SCAN) used 41 vCPU-minutes.", "Of these, the runs added for the analysis of the band edges (methods run: r²SCAN) used 48 vCPU-minutes.", "A calculation may also rest on runs that weren't added for it."]}}